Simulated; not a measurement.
{"material": "Pbca HfO₂(010) on Pnma BeAl₂O₄(101)", "family": "junctions of semiconductors and insulators", "design": {"substrate": "BeAl2O4", "film": "HfO2 Pbca", "fit": 1}, "method": "One abrupt interface between two stoichiometric slabs in vacuum, at 0 K, with the film strained to the substrate. Indices are on the axes of each space group's standard setting. Each crystal was relaxed beforehand in r²SCAN+rVV10 in VASP. The learned potential PET-MAD ranked its faces and endings, and with D3 chose the arrangement, and but for magnetic metals and some other magnets set the film's thinning and inner displacements and each slab's far face, which DFT holds as they are. r²SCAN+rVV10 in our DFT code (PAW, 480 eV, dipole correction) relaxed up to 6 Å on each side of the interface, and the same atoms of each slab alone, for up to three pairs of endings. The values are those of the pair with the highest work of separation less the cost of its two cuts, which is the potential's less what the bare slabs gain in DFT. Band edges are those of the unstrained bulk crystals in HSE06, plus any spin–orbit shift from r²SCAN in VASP, lined up by the atoms' potentials in each slab's middle, and followed to the interface along any field there.", "check_against_measurements": {"summary": "The valence offsets were compared with published measurements on 103 pairs, whatever face was measured, and the conduction offsets on 40, many of them derived from measured gaps. They were 0.91 and 0.93 eV off (root mean square). Half of the valence offsets were within 0.38 eV, but 19 missed by over 1 eV, and the worst by 3.9 eV. Sorted afterwards, those with a face that is said to be made neutral by a partly filled plane, or with a warning of a field, did no better than predicting no change, and those with a gap of over 6 eV were about 1.2 eV off. The work and the dipole are unchecked. About a fifth of the library was added after this comparison: most of its magnets, ordered alloys and semimetals, every crystal of over 24 atoms, and those with Pr, Nd or a noble gas.", "properties": {"valence offset": {"bar": "missed, with a mean error in a change of 0.92 eV, against a bar of 0.35 and 1.76 for predicting no change", "least_change_taken_as_resolved": "0.95 eV"}, "conduction offset": {"bar": "missed, with a mean error in a change of 0.70 eV, against a bar of 0.35 and 1.42 for predicting no change", "least_change_taken_as_resolved": "0.95 eV"}}}, "warnings": ["Only those faces of BeAl₂O₄ that have small cells were tried, so it may have one of lower energy.", "Nothing tests how far the two crystals would react in time, or whether this interface could be grown. Other faces, endings or oxygen contents can give very different values."], "caution": "Some of these results are doubtful; see the notes after them.", "substrate": {"formula": "BeAl2O4", "space_group": "Pnma", "lattice_lengths_A": [9.377, 5.46, 4.415], "face": "(101)", "cells_in_the_ending": 1, "outer_planes_before_relaxing": "Be, O₂ at 0.4 Å, BeAl₂O₂ at 0.9 Å, O₂ at 1.5 Å (the cut goes through a plane of Be₂O₂, and leaves it partly filled, with Be)", "on_the_relaxed_bare_face": "each element's outermost atom lies at a depth of 0.0 Å for Be, 0.3 Å for O and 1.1 Å for Al", "hse06_gap_eV": 8.41, "r2scan_rvv10_gap_without_spin_orbit_coupling_eV": 7.38, "spin_orbit_coupling_included": false, "bare_ionisation_energy_eV": 7.96, "bare_electron_affinity_eV": -0.44}, "film": {"formula": "HfO2", "space_group": "Pbca", "lattice_lengths_A": [5.037, 9.968, 5.214], "face": "(010)", "cells_in_the_ending": 1, "outer_planes_before_relaxing": "O₂, Hf₂ at 0.9 Å, O₂ at 1.8 Å, O₂ at 2.3 Å", "on_the_relaxed_bare_face": "each element's outermost atom lies at a depth of 0.0 Å for O and 1.0 Å for Hf", "note": "The lattice lengths are the unstrained crystal's, and the bare levels the strained film's.", "hse06_gap_eV": 6.01, "r2scan_rvv10_gap_without_spin_orbit_coupling_eV": 4.88, "spin_orbit_coupling_included": true, "bare_ionisation_energy_eV": 8.84, "bare_electron_affinity_eV": 2.83}, "fit": "2 cells of HfO₂(010) on 1 of BeAl₂O₄(101), with [001] along [010], in 56.6 Å² and 236 atoms; the film is strained by +4.7% and +2.9% in the plane and −3.3% along its normal", "values": {"valence_offset_eV": 0.22, "conduction_offset_eV": -2.18, "work_of_separation_J_per_m2": 2.37, "shortest_distance_across_A": 1.52, "interface_dipole_eV": 1.09, "alignment": "straddling (type I), with the lower conduction edge in HfO₂ and the higher valence edge in HfO₂"}, "standard_errors": {}, "definitions": {"valence_offset_eV": "The film's valence edge less the substrate's.", "conduction_offset_eV": "The film's conduction edge less the substrate's.", "work_of_separation_J_per_m2": "The energy to part the interface into two relaxed slabs, with the film still strained.", "shortest_distance_across_A": "The shortest distance between an atom of the substrate and one of the film.", "interface_dipole_eV": "How far joining raises the film's levels against the substrate's, from where a common vacuum level puts them."}, "search": ["the learned potential PET-MAD, with D3's dispersion, relaxed 32 placings, and has a work of separation of 2.37 J/m² for this one", "BeAl₂O₄ ends, before relaxing and in one cell of its face, in Be, O₂ at 0.4 Å, BeAl₂O₂ at 0.9 Å, O₂ at 1.5 Å (the cut goes through a plane of Be₂O₂, and leaves it partly filled, with Be)", "HfO₂ ends, before relaxing and in one cell of its face, in O₂, Hf₂ at 0.9 Å, O₂ at 1.8 Å, O₂ at 2.3 Å"], "other_endings": [], "bonding": "shortest distance across 1.52 Å (O–Be, the film's atom first); contacts within 1.17 times their covalent radii and 0.7 Å of both atoms' shortest: O–Be 3.5 per nm² at 1.52–1.53 Å, O–Al 3.5 per nm² at 1.75–1.89 Å, Hf–O 7.1 per nm² at 2.05–2.31 Å", "structure": {"cell_A": [[5.46, 0.0, 0.0], [0.0, 10.364, 0.0], [0.0, 0.0, 53.76]], "symbols": "Be O O Be O O Al Al O O O O Al Al Al Al O O O O Al Al O O Be O O Be Be O O Be O O Al Al O O O O Al Al Al Al O O O O Al Al O O Be O O Be Be O O Be O O Al Al O O O O Al Al Al Al O O O O Al Al O O Be O O Be Be O O Be O O Al Al O O O O Al Al Al Al O O O O Al Al O O Be O O Be Be O O Be O O Al Al O O O O Al Al Al Al O O O O Al Al O O Be O O Be O O Hf Hf O O O O Hf Hf O O O O Hf Hf O O O O Hf Hf O O O O Hf Hf O O O O Hf Hf O O O O Hf Hf O O O O Hf Hf O O O O Hf Hf O O O O Hf Hf O O O O Hf Hf O O O O Hf Hf O O O O Hf Hf O O O O Hf Hf O O O O Hf Hf O O O O Hf Hf O O", "substrate_atoms": 140, "positions_from_the_learned_potential_A": [[4.09, 2.98, 7.04], [5.31, 3.82, 7.37], [2.88, 3.82, 7.37], [1.36, 6.55, 7.77], [1.36, 8.08, 7.73], [4.09, 8.64, 7.79], [4.1, 10.34, 8.31], [4.09, 5.04, 8.12], [4.1, 1.71, 8.04], [1.36, 1.67, 8.58], [0.03, 6.17, 8.54], [2.7, 6.17, 8.54], [0.07, 2.84, 8.96], [5.45, 8.07, 8.92], [2.74, 8.07, 8.92], [2.66, 2.84, 8.96], [5.39, 9.92, 9.5], [2.8, 9.92, 9.5], [4.09, 3.92, 9.58], [1.37, 3.94, 9.8], [1.36, 0.6, 10.12], [1.36, 5.74, 10.19], [1.36, 7.64, 10.22], [4.1, 7.92, 10.3], [4.1, 9.53, 10.5], [0.07, 1.96, 10.72], [2.66, 1.96, 10.72], [4.1, 4.65, 10.96], [1.37, 2.9, 11.12], [5.37, 5.62, 11.35], [2.82, 5.62, 11.35], [1.36, 8.31, 11.65], [1.36, 9.99, 11.74], [4.1, 10.26, 11.85], [4.1, 1.85, 11.92], [4.09, 7.04, 11.95], [4.1, 3.67, 12.27], [1.37, 3.56, 12.55], [0.08, 8.04, 12.66], [2.65, 8.04, 12.66], [0.0, 4.72, 13.04], [0.0, 9.91, 13.04], [2.73, 9.91, 13.04], [2.73, 4.72, 13.04], [5.38, 1.41, 13.41], [2.81, 1.41, 13.41], [4.1, 5.89, 13.53], [1.37, 5.78, 13.8], [1.37, 2.4, 14.11], [1.37, 7.6, 14.15], [1.37, 9.54, 14.25], [4.1, 9.82, 14.34], [4.1, 1.15, 14.4], [0.08, 3.82, 14.71], [2.65, 3.82, 14.71], [4.1, 6.58, 14.93], [1.37, 4.75, 15.14], [5.38, 7.51, 15.35], [2.81, 7.51, 15.35], [1.37, 10.18, 15.67], [1.37, 1.5, 15.73], [4.1, 1.79, 15.82], [4.1, 3.72, 15.92], [4.1, 8.93, 15.96], [4.1, 5.55, 16.27], [1.37, 5.44, 16.54], [0.08, 9.92, 16.66], [2.65, 9.92, 16.66], [0.0, 6.6, 17.03], [0.0, 1.42, 17.03], [2.73, 1.42, 17.03], [2.73, 6.6, 17.03], [5.38, 3.29, 17.4], [2.81, 3.29, 17.4], [4.1, 7.77, 17.52], [1.37, 7.66, 17.79], [1.37, 4.28, 18.1], [1.37, 9.48, 18.14], [1.37, 1.06, 18.24], [4.1, 1.34, 18.33], [4.1, 3.03, 18.39], [0.08, 5.7, 18.71], [2.65, 5.7, 18.71], [4.1, 8.46, 18.92], [1.37, 6.63, 19.14], [5.38, 9.39, 19.35], [2.81, 9.39, 19.35], [1.37, 1.7, 19.66], [1.37, 3.39, 19.72], [4.1, 3.67, 19.81], [4.1, 5.6, 19.92], [4.1, 0.44, 19.96], [4.1, 7.43, 20.26], [1.37, 7.32, 20.54], [0.08, 1.43, 20.65], [2.65, 1.43, 20.65], [0.0, 8.48, 21.02], [0.0, 3.3, 21.02], [2.73, 3.3, 21.02], [2.73, 8.48, 21.02], [5.38, 5.17, 21.4], [2.81, 5.17, 21.4], [4.1, 9.65, 21.51], [1.37, 9.54, 21.79], [1.36, 6.17, 22.09], [1.37, 1.0, 22.13], [1.37, 2.96, 22.23], [4.09, 3.22, 22.34], [4.08, 4.88, 22.4], [0.08, 7.58, 22.7], [2.65, 7.57, 22.7], [4.09, 10.34, 22.91], [1.38, 8.52, 23.13], [5.39, 0.89, 23.3], [2.82, 0.91, 23.32], [1.38, 3.66, 23.61], [1.37, 5.28, 23.7], [4.06, 5.52, 23.84], [4.08, 7.49, 23.9], [4.12, 2.28, 23.98], [4.09, 9.3, 24.23], [1.44, 9.2, 24.54], [0.09, 3.33, 24.63], [2.67, 3.35, 24.66], [0.0, 0.0, 24.96], [5.44, 5.22, 25.01], [2.73, 5.22, 25.1], [2.78, 0.05, 25.07], [5.29, 7.06, 25.31], [2.78, 7.05, 25.41], [4.14, 1.16, 25.47], [1.35, 1.09, 25.71], [1.23, 7.9, 26.04], [1.38, 2.87, 25.87], [1.32, 4.87, 26.17], [4.24, 5.17, 26.54], [4.05, 6.87, 26.46], [0.16, 9.33, 26.57], [2.69, 9.81, 26.92], [1.24, 0.08, 27.05], [4.07, 5.68, 46.72], [3.29, 3.09, 46.72], [2.72, 4.7, 45.7], [4.65, 2.11, 45.69], [0.81, 3.42, 44.97], [1.09, 0.83, 44.97], [3.7, 3.51, 44.3], [3.66, 6.1, 44.3], [2.05, 2.18, 43.55], [5.32, 4.77, 43.55], [0.29, 1.54, 42.63], [1.62, 4.14, 42.63], [4.38, 4.17, 41.81], [2.98, 1.57, 41.81], [2.53, 4.79, 40.9], [4.83, 2.2, 40.9], [0.87, 6.04, 40.05], [1.03, 3.45, 40.05], [3.77, 0.87, 39.57], [3.6, 3.46, 39.57], [2.1, 2.13, 38.72], [5.27, 4.72, 38.71], [0.26, 2.76, 37.8], [1.63, 5.35, 37.8], [4.36, 5.35, 37.0], [2.99, 2.76, 37.0], [2.53, 4.72, 36.08], [4.83, 2.13, 36.08], [0.87, 3.47, 35.23], [1.03, 0.88, 35.23], [3.76, 3.45, 34.75], [3.6, 6.04, 34.75], [2.1, 2.2, 33.89], [5.26, 4.79, 33.89], [0.22, 1.63, 33.05], [1.65, 4.13, 32.9], [4.45, 4.07, 32.19], [3.01, 1.36, 32.23], [2.75, 4.87, 31.35], [4.66, 2.18, 31.23], [1.52, 5.5, 29.76], [0.08, 3.29, 29.68], [3.37, 0.77, 29.55], [2.94, 3.22, 30.3], [1.65, 1.99, 29.29], [0.42, 4.88, 28.14], [1.44, 3.11, 27.61], [1.15, 6.9, 27.65], [4.07, 0.5, 46.72], [3.29, 8.28, 46.72], [2.72, 9.88, 45.7], [4.65, 7.29, 45.69], [0.81, 8.6, 44.97], [1.09, 6.01, 44.97], [3.7, 8.69, 44.3], [3.66, 0.92, 44.3], [2.05, 7.37, 43.55], [5.32, 9.96, 43.55], [0.29, 6.73, 42.63], [1.62, 9.32, 42.63], [4.38, 9.35, 41.81], [2.98, 6.76, 41.81], [2.53, 9.97, 40.9], [4.83, 7.38, 40.9], [0.87, 0.86, 40.05], [1.03, 8.64, 40.05], [3.77, 6.06, 39.57], [3.6, 8.65, 39.57], [2.1, 7.31, 38.72], [5.27, 9.9, 38.71], [0.26, 7.94, 37.8], [1.63, 0.17, 37.8], [4.36, 0.17, 37.0], [2.99, 7.94, 37.0], [2.53, 9.9, 36.08], [4.83, 7.31, 36.08], [0.87, 8.65, 35.23], [1.03, 6.06, 35.23], [3.76, 8.64, 34.75], [3.6, 0.86, 34.75], [2.1, 7.38, 33.89], [5.26, 9.97, 33.89], [0.34, 6.64, 32.85], [1.54, 9.24, 32.93], [4.33, 9.32, 32.2], [3.03, 6.83, 32.16], [2.44, 9.95, 31.25], [4.94, 7.56, 31.26], [0.82, 0.88, 30.76], [1.14, 8.34, 30.3], [4.13, 6.08, 29.99], [3.64, 8.75, 29.93], [2.48, 7.2, 29.16], [4.27, 9.72, 28.19], [3.89, 7.67, 27.76], [0.49, 0.6, 28.27]], "relaxed_positions_A": [[4.09, 2.98, 7.04], [5.31, 3.82, 7.37], [2.88, 3.82, 7.37], [1.36, 6.55, 7.77], [1.36, 8.08, 7.73], [4.09, 8.64, 7.79], [4.1, 10.34, 8.31], [4.09, 5.04, 8.12], [4.1, 1.71, 8.04], [1.36, 1.67, 8.58], [0.03, 6.17, 8.54], [2.7, 6.17, 8.54], [0.07, 2.84, 8.96], [5.45, 8.07, 8.92], [2.74, 8.07, 8.92], [2.66, 2.84, 8.96], [5.39, 9.92, 9.5], [2.8, 9.92, 9.5], [4.09, 3.92, 9.58], [1.37, 3.94, 9.8], [1.36, 0.6, 10.12], [1.36, 5.74, 10.19], [1.36, 7.64, 10.22], [4.1, 7.92, 10.3], [4.1, 9.53, 10.5], [0.07, 1.96, 10.72], [2.66, 1.96, 10.72], [4.1, 4.65, 10.96], [1.37, 2.9, 11.12], [5.37, 5.62, 11.35], [2.82, 5.62, 11.35], [1.36, 8.31, 11.65], [1.36, 9.99, 11.74], [4.1, 10.26, 11.85], [4.1, 1.85, 11.92], [4.09, 7.04, 11.95], [4.1, 3.67, 12.27], [1.37, 3.56, 12.55], [0.08, 8.04, 12.66], [2.65, 8.04, 12.66], [0.0, 4.72, 13.04], [0.0, 9.91, 13.04], [2.73, 9.91, 13.04], [2.73, 4.72, 13.04], [5.38, 1.41, 13.41], [2.81, 1.41, 13.41], [4.1, 5.89, 13.53], [1.37, 5.78, 13.8], [1.37, 2.4, 14.11], [1.37, 7.6, 14.15], [1.37, 9.54, 14.25], [4.1, 9.82, 14.34], [4.1, 1.15, 14.4], [0.08, 3.82, 14.71], [2.65, 3.82, 14.71], [4.1, 6.58, 14.93], [1.37, 4.75, 15.14], [5.38, 7.51, 15.35], [2.81, 7.51, 15.35], [1.37, 10.18, 15.67], [1.37, 1.5, 15.73], [4.1, 1.79, 15.82], [4.1, 3.72, 15.92], [4.1, 8.93, 15.96], [4.1, 5.55, 16.27], [1.37, 5.44, 16.54], [0.08, 9.92, 16.66], [2.65, 9.92, 16.66], [0.0, 6.6, 17.03], [0.0, 1.42, 17.03], [2.73, 1.42, 17.03], [2.73, 6.6, 17.03], [5.38, 3.29, 17.4], [2.81, 3.29, 17.4], [4.1, 7.77, 17.52], [1.37, 7.66, 17.79], [1.37, 4.28, 18.1], [1.37, 9.48, 18.14], [1.37, 1.06, 18.24], [4.1, 1.34, 18.33], [4.1, 3.03, 18.39], [0.08, 5.7, 18.71], [2.65, 5.7, 18.71], [4.1, 8.46, 18.92], [1.37, 6.63, 19.14], [5.38, 9.39, 19.35], [2.81, 9.39, 19.35], [1.37, 1.7, 19.66], [1.37, 3.39, 19.72], [4.1, 3.67, 19.81], [4.1, 5.6, 19.92], [4.1, 0.44, 19.96], [4.1, 7.43, 20.26], [1.37, 7.32, 20.54], [0.08, 1.43, 20.65], [2.65, 1.43, 20.65], [0.0, 8.48, 21.02], [0.0, 3.3, 21.02], [2.73, 3.3, 21.02], [2.73, 8.48, 21.02], [5.38, 5.17, 21.4], [2.81, 5.17, 21.4], [4.1, 9.65, 21.51], [1.37, 9.54, 21.79], [1.36, 6.17, 22.09], [1.37, 1.0, 22.13], [1.37, 2.95, 22.24], [4.09, 3.22, 22.35], [4.08, 4.89, 22.4], [0.09, 7.58, 22.7], [2.65, 7.57, 22.7], [4.08, 10.34, 22.91], [1.38, 8.52, 23.13], [5.38, 0.9, 23.3], [2.81, 0.92, 23.33], [1.37, 3.66, 23.62], [1.36, 5.28, 23.72], [4.06, 5.53, 23.85], [4.08, 7.49, 23.9], [4.1, 2.28, 23.99], [4.08, 9.3, 24.23], [1.42, 9.2, 24.54], [0.07, 3.33, 24.64], [2.66, 3.35, 24.69], [-0.01, 0.0, 24.96], [5.44, 5.23, 25.02], [2.73, 5.22, 25.12], [2.76, 0.05, 25.06], [5.31, 7.07, 25.32], [2.79, 7.07, 25.42], [4.13, 1.15, 25.49], [1.34, 1.09, 25.74], [1.26, 7.93, 26.05], [1.35, 2.87, 25.89], [1.31, 4.88, 26.2], [4.22, 5.18, 26.54], [4.08, 6.88, 26.44], [0.13, 9.34, 26.55], [2.64, 9.72, 26.89], [1.22, 0.07, 27.05], [4.11, 5.67, 46.7], [3.33, 3.07, 46.7], [2.76, 4.68, 45.67], [4.68, 2.09, 45.67], [0.85, 3.4, 44.94], [1.13, 0.81, 44.94], [3.74, 3.49, 44.27], [3.7, 6.08, 44.27], [2.08, 2.16, 43.52], [5.36, 4.76, 43.52], [0.33, 1.53, 42.61], [1.66, 4.12, 42.61], [4.42, 4.15, 41.79], [3.02, 1.56, 41.79], [2.57, 4.77, 40.88], [4.87, 2.18, 40.88], [0.91, 6.03, 40.03], [1.07, 3.44, 40.03], [3.81, 0.86, 39.54], [3.64, 3.45, 39.54], [2.14, 2.11, 38.69], [5.31, 4.7, 38.69], [0.3, 2.74, 37.78], [1.67, 5.33, 37.78], [4.4, 5.33, 36.97], [3.03, 2.74, 36.97], [2.57, 4.7, 36.06], [4.87, 2.11, 36.06], [0.91, 3.45, 35.21], [1.07, 0.86, 35.21], [3.8, 3.43, 34.72], [3.64, 6.02, 34.72], [2.14, 2.18, 33.87], [5.3, 4.77, 33.87], [0.24, 1.64, 33.06], [1.69, 4.11, 32.88], [4.48, 4.07, 32.18], [3.03, 1.34, 32.21], [2.78, 4.84, 31.32], [4.69, 2.18, 31.25], [1.56, 5.47, 29.74], [0.08, 3.29, 29.72], [3.31, 0.72, 29.49], [2.96, 3.17, 30.29], [1.63, 1.97, 29.28], [0.36, 4.9, 28.19], [1.34, 3.09, 27.63], [1.18, 6.95, 27.66], [4.11, 0.48, 46.7], [3.33, 8.26, 46.7], [2.76, 9.86, 45.67], [4.68, 7.27, 45.67], [0.85, 8.58, 44.94], [1.13, 5.99, 44.94], [3.74, 8.67, 44.27], [3.7, 0.9, 44.27], [2.08, 7.35, 43.52], [5.36, 9.94, 43.52], [0.33, 6.71, 42.61], [1.66, 9.3, 42.61], [4.42, 9.33, 41.79], [3.02, 6.74, 41.79], [2.57, 9.95, 40.88], [4.87, 7.36, 40.88], [0.91, 0.84, 40.03], [1.07, 8.62, 40.03], [3.81, 6.04, 39.54], [3.64, 8.63, 39.54], [2.14, 7.3, 38.69], [5.31, 9.88, 38.69], [0.3, 7.92, 37.78], [1.67, 0.15, 37.78], [4.4, 0.15, 36.97], [3.03, 7.92, 36.97], [2.57, 9.89, 36.06], [4.87, 7.29, 36.06], [0.91, 8.63, 35.21], [1.07, 6.04, 35.21], [3.8, 8.62, 34.72], [3.64, 0.84, 34.72], [2.14, 7.36, 33.87], [5.3, 9.95, 33.87], [0.38, 6.62, 32.83], [1.58, 9.22, 32.91], [4.36, 9.31, 32.19], [3.07, 6.81, 32.12], [2.46, 9.92, 31.21], [4.97, 7.55, 31.24], [0.82, 0.87, 30.77], [1.17, 8.32, 30.3], [4.21, 6.03, 29.93], [3.68, 8.71, 29.93], [2.51, 7.17, 29.14], [4.26, 9.69, 28.15], [3.94, 7.65, 27.76], [0.49, 0.55, 28.3]], "largest_force_eV_per_A": 0.064}, "notes_on_the_results": {"warnings": ["BeAl₂O₄'s bare levels, and so the dipole, are those of its partly filled plane, and may be far from a real surface's. So may the line-up, where the crystals hardly bond.", "In the slab of HfO₂, the elements' potentials have shifted from the bulk's by amounts that differ by 0.36 eV, and their mean places its edges.", "The joined cell has rearranged, moving an atom of O in HfO₂ by 1.9 Å, and another search could end elsewhere."]}, "run_times": ["structure search with the learned potential PET-MAD and D3 (236 atoms): 727 s on 16 vCPUs (Intel Xeon).", "r²SCAN+rVV10 potentials and edges of a bulk crystal in our DFT code, 2 runs (24 to 28 atoms): 4 to 12 s each on 16 vCPUs (AMD EPYC, Intel Xeon).", "HSE06 band edges of a bulk crystal in our DFT code (28 atoms): 11 s on 16 vCPUs (AMD EPYC).", "HSE06 band edges of a bulk crystal in our DFT code (24 atoms): 25 s on 60 vCPUs (AMD EPYC).", "r²SCAN+rVV10 relaxation of a slab in our DFT code, 3 runs (96 to 236 atoms): 75 to 880 s each on 16 vCPUs (AMD EPYC).", "r²SCAN+rVV10 single point of a slab in our DFT code, 3 runs (96 to 236 atoms): 61 to 457 s each on 16 vCPUs (AMD EPYC, Intel Xeon)."]}